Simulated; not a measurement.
{"title": "Ordered monolayers of R–PO(OH)₂ (R = octadecyl) on bare W(110)", "method": "Plane-wave PAW DFT in VASP 6.6.1, at 0 K with no vibrations. rev-vdW-DF2 relaxed the structures, and r²SCAN+rVV10, optB88-vdW and BEEF-vdW are single points on those. The three vdW-DFs use VASP's recommended PAW datasets at 500 eV, and r²SCAN+rVV10 harder ones at 600 eV. The single points have real-space projectors, a dipole correction and on a metal a finer mesh of k-points than the relaxations. Smearing is Gaussian, of 0.15 eV on a metal and otherwise 0.03, and energies are extrapolated to none. At each density, rigid molecules with extended chains were packed from random starts, the learned potential PET-MAD-S with D3 relaxed and varied the best of those, and DFT relaxed the lowest few. The free molecule is the lowest of up to four conformers, with its chain extended. A second search on the potential began from the lowest arrangements of the heads and their protons that it had found with ethyl tails.", "known_errors": "This kind of calculation missed our marks against measured monolayers, each of which was compared at its measured density, or else at the one with the lowest energy per molecule. For 33 layers the change of work function was off by 0.5 to 0.6 eV (69 to 87%, by the functional), mostly too negative, which is about as poor as guessing one value. Only 8 of those were measured from a clean face, and there rev-vdW-DF2 was off by 0.4 eV (56%). The tilts of 22 were off by 23° (109%), mostly too large. The thicknesses of 13 were off by 18%, and the densities of 18 by 19%, both mostly too small. The energies are unchecked. A second, harder search of 55 random layers found a packing over 0.1 eV lower for 3 of them, by up to 0.3 eV (16%). It moved their changes of work function, which depend strongly on the packing, by about 0.14 eV (12%) on average, and by up to 1.6 eV. Finer k-points moved 16 layers' energies by at most 0.02 eV (0.3% on average). The layer is a perfect crystal with at most three molecules in its cell, on a flat face. So small a cell can space the heads unevenly, which overstates a layer's crowding. A real layer has disordered chains, domains and pinholes, and may rebuild the face, as thiolates do on Cu, Ag and Au by binding adatoms. The search started from the stated form of the head, with acidic protons free to move, so another form may be lower. No barrier to forming the layer, or to its falling apart, was calculated. The energies leave out the entropy that a gas loses on binding, and any solvent, so they don't by themselves say which density forms. ", "face": {"name": "bare W(110)", "made": "The slab was cut from the bulk crystal, with 4 atomic layers. The lowest 2 are held at the bulk's places. It keeps the lattice constants of r²SCAN+rVV10, and was relaxed again in each layer's own cell."}, "molecule": {"formula": "C₁₈H₃₉O₃P", "smiles": "OP(=O)(O)CCCCCCCCCCCCCCCCCC", "R": "octadecyl"}, "equation": "R–PO(OH)₂ → RPO₃H* + ½ H₂", "notation": "* marks what is on the face, and a negative energy is downhill from the clean face and the gas. A tilt is from the face's normal, and the thickness runs from the clean face's highest atom to each molecule's highest, both other than H, and is averaged over the cell's molecules. The change of work function is that of the vacuum level over the face, against that under the slab.", "layers": [{"molecules_per_nm²": 4.72, "area_per_molecule_Å²": 21.2, "molecules_in_the_cell": 1, "k_points": "9×10", "energy_of_the_equation_per_molecule_eV": {"rev-vdW-DF2": -4.3, "r²SCAN+rVV10": -4.54, "optB88-vdW": -5.0, "BEEF-vdW": -3.5}, "energy_per_area_in_rev-vdW-DF2_eV_per_nm²": -20.3, "change_of_work_function_eV": {"rev-vdW-DF2": -3.16, "r²SCAN+rVV10": -3.25, "optB88-vdW": -3.13, "BEEF-vdW": -3.04}, "work_function_of_the_clean_slab_eV": {"rev-vdW-DF2": 5.07, "r²SCAN+rVV10": 5.02, "optB88-vdW": 5.07, "BEEF-vdW": 5.07}, "tilt_of_each_tail_degrees": [34], "thickness_Å": 22.3, "gauche_bonds_within_the_cell's_tails": 0, "each_molecule's_bonds_to_the_face_Å": ["O–W 2.18, O–W 2.24, O–W 2.38"], "packings_relaxed_with_the_potential": 240, "DFT's_other_packings_above_it_eV_per_molecule": [0.02, 0.12]}, {"molecules_per_nm²": 4.04, "area_per_molecule_Å²": 24.7, "molecules_in_the_cell": 2, "k_points": "4×9", "energy_of_the_equation_per_molecule_eV": {"rev-vdW-DF2": -4.18, "r²SCAN+rVV10": -4.38, "optB88-vdW": -4.88, "BEEF-vdW": -3.43}, "energy_per_area_in_rev-vdW-DF2_eV_per_nm²": -16.9, "change_of_work_function_eV": {"rev-vdW-DF2": -2.67, "r²SCAN+rVV10": -2.79, "optB88-vdW": -2.63, "BEEF-vdW": -2.56}, "work_function_of_the_clean_slab_eV": {"rev-vdW-DF2": 5.07, "r²SCAN+rVV10": 5.02, "optB88-vdW": 5.07, "BEEF-vdW": 5.07}, "tilt_of_each_tail_degrees": [45, 44], "thickness_Å": 19.6, "gauche_bonds_within_the_cell's_tails": 0, "each_molecule's_bonds_to_the_face_Å": ["O–W 2.15, O–W 2.17", "O–W 2.17, O–W 2.22, O–W 2.46"], "packings_relaxed_with_the_potential": 238, "DFT's_other_packings_above_it_eV_per_molecule": [0.0, 0.04, 0.1, 0.1, 0.21]}, {"molecules_per_nm²": 3.54, "area_per_molecule_Å²": 28.3, "molecules_in_the_cell": 1, "k_points": "7×9", "energy_of_the_equation_per_molecule_eV": {"rev-vdW-DF2": -4.11, "r²SCAN+rVV10": -4.27, "optB88-vdW": -4.8, "BEEF-vdW": -3.53}, "energy_per_area_in_rev-vdW-DF2_eV_per_nm²": -14.5, "change_of_work_function_eV": {"rev-vdW-DF2": -2.14, "r²SCAN+rVV10": -2.28, "optB88-vdW": -2.1, "BEEF-vdW": -2.06}, "work_function_of_the_clean_slab_eV": {"rev-vdW-DF2": 5.08, "r²SCAN+rVV10": 5.01, "optB88-vdW": 5.05, "BEEF-vdW": 5.05}, "tilt_of_each_tail_degrees": [50], "thickness_Å": 18.1, "gauche_bonds_within_the_cell's_tails": 0, "each_molecule's_bonds_to_the_face_Å": ["O–W 2.12, O–W 2.17"], "packings_relaxed_with_the_potential": 234, "DFT's_other_packings_above_it_eV_per_molecule": [0.18, 0.19]}], "between_the_densities": {"molecules_per_nm²_with_the_lowest_energy_per_molecule": {"rev-vdW-DF2": 4.72, "r²SCAN+rVV10": 4.72, "optB88-vdW": 4.72, "BEEF-vdW": 3.54}, "one_density_is_within_0.05_eV_of_the_lowest_in_every_method": true, "energy_of_each_added_molecule_eV": {"from 3.54 to 4.04 per nm²": {"rev-vdW-DF2": -4.7, "r²SCAN+rVV10": -5.2, "optB88-vdW": -5.4, "BEEF-vdW": -2.7}, "from 4.04 to 4.72 per nm²": {"rev-vdW-DF2": -5.0, "r²SCAN+rVV10": -5.5, "optB88-vdW": -5.7, "BEEF-vdW": -3.9}}, "note": "An added molecule's energy is a small difference between two layers, which magnifies their errors several times."}, "structure_of_one_layer": {"molecules_per_nm²": 4.72, "cell_Å": [[0.913, 5.162, 0.0], [-3.65, 2.581, 0.0], [0.0, 0.0, 54.0]], "atoms_Å": ["W -2.74 3.87 1.00 held", "W -1.83 5.16 3.24 held", "W -1.83 1.29 5.49", "W -0.91 2.59 7.68", "W 0.00 3.87 1.00 held", "W 0.00 0.00 3.24 held", "W -2.74 3.87 5.49", "W -1.83 5.16 7.67", "W -1.83 1.29 1.00 held", "W -0.91 2.58 3.24 held", "W 0.00 3.87 5.48", "W -3.64 2.59 7.72", "O -3.60 2.76 9.89", "P -3.40 4.19 10.40", "O -4.43 5.21 9.92", "O -1.95 4.84 10.02", "C -3.37 4.12 12.21", "C -4.54 3.35 12.83", "C -4.37 3.20 14.34", "C -5.48 2.38 15.01", "C -5.24 2.15 16.50", "C -6.33 1.31 17.17", "C -6.06 1.03 18.65", "C -7.15 0.19 19.31", "C -6.88 -0.13 20.78", "C -7.97 -0.97 21.44", "C -7.69 -1.30 22.91", "C -8.78 -2.14 23.56", "C -8.49 -2.48 25.03", "C -9.59 -3.32 25.69", "C -9.29 -3.66 27.15", "C -10.38 -4.50 27.81", "C -10.08 -4.84 29.28", "C -11.18 -5.68 29.93", "H -1.24 4.11 10.11", "H -2.41 3.65 12.48", "H -3.32 5.16 12.58", "H -5.50 3.85 12.59", "H -4.59 2.35 12.36", "H -3.39 2.73 14.55", "H -4.32 4.21 14.82", "H -6.45 2.89 14.87", "H -5.56 1.40 14.50", "H -4.26 1.64 16.64", "H -5.14 3.12 17.02", "H -7.30 1.83 17.07", "H -6.44 0.35 16.63", "H -5.94 1.98 19.20", "H -5.09 0.50 18.75", "H -7.28 -0.76 18.75", "H -8.13 0.72 19.23", "H -6.75 0.82 21.35", "H -5.91 -0.66 20.87", "H -8.94 -0.44 21.36", "H -8.10 -1.91 20.87", "H -6.72 -1.83 22.98", "H -7.56 -0.36 23.48", "H -8.92 -3.08 22.99", "H -9.75 -1.61 23.49", "H -8.36 -1.54 25.60", "H -7.53 -3.01 25.10", "H -10.55 -2.79 25.62", "H -9.72 -4.26 25.11", "H -8.32 -4.19 27.21", "H -9.15 -2.72 27.72", "H -10.52 -5.44 27.24", "H -11.35 -3.96 27.75", "H -9.11 -5.37 29.34", "H -9.94 -3.90 29.85", "H -12.14 -5.14 29.93", "H -11.33 -6.62 29.38", "H -10.93 -5.93 30.97"]}, "run_times": ["rev-vdW-DF2 relaxation of a molecule in VASP, with the learned potential PET-MAD-S choosing the steps, 3 runs (61 atoms): 573 to 789 s each on 32 vCPUs (AMD EPYC).", "single points of a molecule in VASP, in rev-vdW-DF2, optB88-vdW, BEEF-vdW (61 atoms): 480 s on 32 vCPUs (AMD EPYC).", "single points of a molecule in VASP, in r²SCAN+rVV10 (61 atoms): 666 s on 32 vCPUs (Intel Xeon).", "rev-vdW-DF2 relaxation of a molecule in VASP, with the learned potential PET-MAD-S choosing the steps (2 atoms): 160 s on 8 vCPUs (AMD EPYC).", "single points of a molecule in VASP, in rev-vdW-DF2, optB88-vdW, BEEF-vdW (2 atoms): 206 s on 8 vCPUs (AMD EPYC).", "single points of a molecule in VASP, in r²SCAN+rVV10 (2 atoms): 183 s on 8 vCPUs (AMD EPYC).", "search over packings with the learned potential PET-MAD-S and D3, 12 runs (24 to 76 atoms): 120 to 704 s each on 16 vCPUs (AMD EPYC, Intel Xeon).", "rev-vdW-DF2 relaxation in VASP, with the learned potential PET-MAD-S choosing the steps, 16 runs (72 to 148 atoms): 2,106 to 33,556 s each on 32 vCPUs (AMD EPYC, Intel Xeon).", "rev-vdW-DF2 relaxation in VASP, with the learned potential PET-MAD-S choosing the steps, 9 runs (12 to 28 atoms): 720 to 4,964 s each on 16 vCPUs (AMD EPYC, Intel Xeon).", "single points in VASP, in rev-vdW-DF2, optB88-vdW, BEEF-vdW, 6 runs (72 to 148 atoms): 1,988 to 8,392 s each on 32 vCPUs (AMD EPYC, Intel Xeon).", "single points in VASP, in r²SCAN+rVV10, 6 runs (12 to 148 atoms): 3,211 to 19,672 s each on 32 vCPUs (AMD EPYC).", "single points in VASP, in rev-vdW-DF2, with spin, 3 runs (72 to 148 atoms): 900 to 1,994 s each on 32 vCPUs (AMD EPYC).", "single points in VASP, in rev-vdW-DF2, optB88-vdW, BEEF-vdW, 6 runs (12 to 28 atoms): 2,361 to 8,638 s each on 16 vCPUs (AMD EPYC, Intel Xeon).", "search over packings with the learned potential PET-MAD-S and D3, 6 runs (52 to 148 atoms): 205 to 1,697 s each on 32 vCPUs (AMD EPYC, Intel Xeon)."]}